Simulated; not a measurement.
{"series": "Co clusters on Al(111)", "what_changes": "the number of atoms", "about": "These values are gathered from the members' own records, and the series may have further members that aren't given here. A pair of members is compared in the methods that have both. The methods disagree on it if two put it in opposite orders, each by more than any stated margin, and it's otherwise too close to tell if one is within that margin. Signs are counted likewise. A percentage is null where the mean size is within the margin. Agreement between methods doesn't show that they're right.", "quantities": [{"quantity": "binding of the last atom, against a lone adatom, in eV", "methods_and_checks": ["Slab DFT in our DFT code, on the lowest flat and heaped clusters that a search with learned potentials and DFT found. Each semilocal method relaxed those, and any hybrid's or VASP's values are single points. A positive binding is a gain. One that breaks or much stretches a bond of the slab counts as reacted, and is used only where no other was found, or where most clusters react. A cluster is heaped if an atom sits on top of others, or stands over 1.2 Å above one and clearly further from the slab, so an upright one counts. Any other is called flat, and can be tilted, puckered or even three-dimensional. Either may be a saddle. This method missed our own marks against measurements. In r²SCAN+rVV10, dimers' binding on metals had a median error of 47% (0.09 eV; always guessing the measured median gives 34%), too strong in 6 of 14, with the right sign in 10 of 11 changes over 0.1 eV. Lone atoms' binding, nearly all on metals, had a median error of 26% (0.53 eV; always guessing the measured median gives 15%), too strong in 21 of 26, with the right sign in 48 of 62 changes over 0.1 eV. Whether the flat cluster of six is the lower gave the observed wetting in 50 of 59 pairs, and wrongly said 'wets' in 9 and 'does not wet' in 0, while guessing that metals alone are wetted gets 50. No nitride, silica or passivated face was among these. The search can miss a form's lowest cluster, and the slab, its mesh or a sheet's cell can be too small. A search of twice the effort from another seed, on 25 random pairs whose surface mostly stays intact, ended over 0.1 eV lower for 8 of 129 structures and as much higher for 1 (by at most 1.2 eV, or 11% of that one's binding against free atoms). It found 6 forms that the first hadn't, and missed 3. With a denser mesh (and a metal one layer thicker) or a wider sheet, the binding per atom of 12 clusters of four against free atoms moved by at most 0.09 eV (2%). Heaped less flat moved by at most 0.11 eV (10% of its mean size), but for one case whose new search missed the lowest heap, by 2.0 eV."], "members": [{"member": "2 atoms", "r²SCAN+rVV10": 0.65, "RPBE": 0.47}, {"member": "3 atoms", "note": "A reacted structure lies 1.3 eV lower in r²SCAN+rVV10. Its own record lists doubts.", "r²SCAN+rVV10": 1.09, "RPBE": 0.82}, {"member": "4 atoms", "note": "A reacted structure lies 2.8 eV lower in r²SCAN+rVV10. Its own record lists doubts.", "r²SCAN+rVV10": 0.97, "RPBE": 0.46}, {"member": "5 atoms", "note": "A reacted structure lies 1.7 eV lower in r²SCAN+rVV10. Its own record lists doubts.", "r²SCAN+rVV10": 0.95, "RPBE": 0.74}, {"member": "6 atoms", "note": "A reacted structure lies 3.1 eV lower in r²SCAN+rVV10. Its own record lists doubts.", "r²SCAN+rVV10": 1.08, "RPBE": 0.95}], "agreement": {"margin": 0.05, "RPBE against r²SCAN+rVV10": {"on_each_member's_sign": {"agree": 5, "disagree": 0}, "on_each_pair's_order": {"agree": 7, "disagree": 0, "too_close_to_tell": 3}, "mean_difference": -0.26, "mean_absolute_difference_as_percent_of_the_mean_size": 27.4, "mean_absolute_difference_in_changes_between_members_as_percent_of_their_mean_size": 84.2}}}, {"quantity": "energy per atom over the bulk metal, in eV", "methods_and_checks": ["Slab DFT in our DFT code, on the lowest flat and heaped clusters that a search with learned potentials and DFT found. Each semilocal method relaxed those, and any hybrid's or VASP's values are single points. A positive binding is a gain. One that breaks or much stretches a bond of the slab counts as reacted, and is used only where no other was found, or where most clusters react. A cluster is heaped if an atom sits on top of others, or stands over 1.2 Å above one and clearly further from the slab, so an upright one counts. Any other is called flat, and can be tilted, puckered or even three-dimensional. Either may be a saddle. This method missed our own marks against measurements. In r²SCAN+rVV10, dimers' binding on metals had a median error of 47% (0.09 eV; always guessing the measured median gives 34%), too strong in 6 of 14, with the right sign in 10 of 11 changes over 0.1 eV. Lone atoms' binding, nearly all on metals, had a median error of 26% (0.53 eV; always guessing the measured median gives 15%), too strong in 21 of 26, with the right sign in 48 of 62 changes over 0.1 eV. Whether the flat cluster of six is the lower gave the observed wetting in 50 of 59 pairs, and wrongly said 'wets' in 9 and 'does not wet' in 0, while guessing that metals alone are wetted gets 50. No nitride, silica or passivated face was among these. The search can miss a form's lowest cluster, and the slab, its mesh or a sheet's cell can be too small. A search of twice the effort from another seed, on 25 random pairs whose surface mostly stays intact, ended over 0.1 eV lower for 8 of 129 structures and as much higher for 1 (by at most 1.2 eV, or 11% of that one's binding against free atoms). It found 6 forms that the first hadn't, and missed 3. With a denser mesh (and a metal one layer thicker) or a wider sheet, the binding per atom of 12 clusters of four against free atoms moved by at most 0.09 eV (2%). Heaped less flat moved by at most 0.11 eV (10% of its mean size), but for one case whose new search missed the lowest heap, by 2.0 eV."], "members": [{"member": "2 atoms", "r²SCAN+rVV10": 1.41, "RPBE": 0.99}, {"member": "3 atoms", "note": "A reacted structure lies 1.3 eV lower in r²SCAN+rVV10. Its own record lists doubts.", "r²SCAN+rVV10": 1.15, "RPBE": 0.79}, {"member": "4 atoms", "note": "A reacted structure lies 2.8 eV lower in r²SCAN+rVV10. Its own record lists doubts.", "r²SCAN+rVV10": 1.05, "RPBE": 0.79}, {"member": "5 atoms", "note": "A reacted structure lies 1.7 eV lower in r²SCAN+rVV10. Its own record lists doubts.", "r²SCAN+rVV10": 1.0, "RPBE": 0.73}, {"member": "6 atoms", "note": "A reacted structure lies 3.1 eV lower in r²SCAN+rVV10. Its own record lists doubts.", "r²SCAN+rVV10": 0.94, "RPBE": 0.65}], "agreement": {"margin": 0.04, "RPBE against r²SCAN+rVV10": {"on_each_member's_sign": {"agree": 5, "disagree": 0}, "on_each_pair's_order": {"agree": 9, "disagree": 0, "too_close_to_tell": 1}, "mean_difference": -0.32, "mean_absolute_difference_as_percent_of_the_mean_size": 28.8, "mean_absolute_difference_in_changes_between_members_as_percent_of_their_mean_size": 37.6}}}, {"quantity": "heaped less flat, for the whole cluster (positive if flat is lower), in eV", "methods_and_checks": ["Slab DFT in our DFT code, on the lowest flat and heaped clusters that a search with learned potentials and DFT found. Each semilocal method relaxed those, and any hybrid's or VASP's values are single points. A positive binding is a gain. One that breaks or much stretches a bond of the slab counts as reacted, and is used only where no other was found, or where most clusters react. A cluster is heaped if an atom sits on top of others, or stands over 1.2 Å above one and clearly further from the slab, so an upright one counts. Any other is called flat, and can be tilted, puckered or even three-dimensional. Either may be a saddle. This method missed our own marks against measurements. In r²SCAN+rVV10, dimers' binding on metals had a median error of 47% (0.09 eV; always guessing the measured median gives 34%), too strong in 6 of 14, with the right sign in 10 of 11 changes over 0.1 eV. Lone atoms' binding, nearly all on metals, had a median error of 26% (0.53 eV; always guessing the measured median gives 15%), too strong in 21 of 26, with the right sign in 48 of 62 changes over 0.1 eV. Whether the flat cluster of six is the lower gave the observed wetting in 50 of 59 pairs, and wrongly said 'wets' in 9 and 'does not wet' in 0, while guessing that metals alone are wetted gets 50. No nitride, silica or passivated face was among these. The search can miss a form's lowest cluster, and the slab, its mesh or a sheet's cell can be too small. A search of twice the effort from another seed, on 25 random pairs whose surface mostly stays intact, ended over 0.1 eV lower for 8 of 129 structures and as much higher for 1 (by at most 1.2 eV, or 11% of that one's binding against free atoms). It found 6 forms that the first hadn't, and missed 3. With a denser mesh (and a metal one layer thicker) or a wider sheet, the binding per atom of 12 clusters of four against free atoms moved by at most 0.09 eV (2%). Heaped less flat moved by at most 0.11 eV (10% of its mean size), but for one case whose new search missed the lowest heap, by 2.0 eV."], "members": [{"member": "4 atoms", "note": "A reacted structure lies 2.8 eV lower in r²SCAN+rVV10. Its own record lists doubts.", "r²SCAN+rVV10": 0.81, "RPBE": 0.47}, {"member": "5 atoms", "note": "A reacted structure lies 1.7 eV lower in r²SCAN+rVV10. Its own record lists doubts.", "r²SCAN+rVV10": 0.54, "RPBE": 0.57}, {"member": "6 atoms", "note": "A reacted structure lies 3.1 eV lower in r²SCAN+rVV10. Its own record lists doubts.", "r²SCAN+rVV10": 0.48, "RPBE": 0.69}], "agreement": {"margin": 0.05, "RPBE against r²SCAN+rVV10": {"on_each_member's_sign": {"agree": 3, "disagree": 0}, "on_each_pair's_order": {"agree": 0, "disagree": 3}, "mean_difference": -0.0333, "mean_absolute_difference_as_percent_of_the_mean_size": 31.7, "mean_absolute_difference_in_changes_between_members_as_percent_of_their_mean_size": 166.7}}}]}